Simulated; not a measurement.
{"formula": "ZnMnIn4Se8", "space_group": "P-4", "property": "Bader charges", "method": {"name": "r²SCAN+rVV10, with Bader's analysis of the density", "program": "our DFT code", "known_error": "In our tests on over 100 crystals, our DFT code's and VASP's mean charges of an element differed by 0.01 e in the median, and by about 0.3 e at most, in perchlorates, where our DFT code's match a calculation with all the electrons."}, "notes": ["Sites are numbered by element in the order of the structure's list, and are given only where an element's atoms differ by 0.05 e or more.", "A Bader charge is not an oxidation state: in a salt it's usually smaller, and in an alloy it also counts how the atoms share the space.", "Our own script averages the atoms' charges, and gives any maximum of the density on a bond between two like atoms of a non-metal or metalloid to those atoms.", "The remaining notes are on the crystal's structure and ground state.", "Without a U, the gap in r²SCAN+rVV10 of a compound with moments on an open d shell can be several times too narrow.", "r²SCAN+rVV10 can choose the wrong magnetic order, or give one to a crystal that really has none."], "structure": {"cell": {"a": 5.743, "c": 11.553}, "sites": [["Zn", "1a", 0, 0, 0], ["Mn", "1d", 0.5, 0.5, 0.5], ["In", "1b", 0, 0, 0.5], ["In", "1c", 0.5, 0.5, 0], ["In", "2g", 0, 0.5, 0.2475], ["Se", "4h", 0.2168, 0.2632, 0.8697], ["Se", "4h", 0.2327, 0.7219, 0.6345]], "relaxed_in": "r²SCAN+rVV10", "starting_structure": "a guess, made by putting other elements into a structure that a learned potential had relaxed, and scaling its cell"}, "values": {"mean_charges_e": {"Zn": 0.81, "Mn": 1.11, "In": 1.12, "Se": -0.8}, "charges_of_unlike_sites_e": {"Se1": -0.76, "Se2": -0.84}, "mean_basin_volumes_Å3": {"Zn": 14.9, "Mn": 15.3, "In": 20.8, "Se": 33.5}}, "ground_state": {"method": "r²SCAN+rVV10", "program": "our DFT code", "energy_above_hull_meV_per_atom": 2, "magnetic_order": "antiferromagnetic"}, "run_times": {"this_property": ["Our DFT code, r²SCAN+rVV10 single point with Bader charges (28 atoms, 64 k-points, spin-polarised): 2.5 min on 16 vCPUs (AMD EPYC)."]}}